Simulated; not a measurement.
{"subject": "Diffusion of B along the Σ7 (321)[-111] symmetric tilt boundary of Mo (bcc)", "series": ["Solutes and the host's own atoms diffusing along the Σ7 (321)[-111] symmetric tilt boundary of Mo (bcc), in which the moving element changes", "Diffusion of B along grain boundaries of Mo (bcc), in which the boundary changes", "Diffusion of B along the Σ7 (321)[-111] symmetric tilt boundary of metals, in which the host changes"], "method": "Plane-wave PAW r²SCAN, at a cutoff of 450 eV, with no spin–orbit coupling, zero-point energy, tunnelling or entropy. The periodic cell has 150 sites and one defect, 9.3 Å from its images. Its size is fixed, as are the atoms at its second boundary, 12.9 Å away. The perfect crystal's cell has 128 sites, and meshes that are about as dense. A learned potential proposed the defect's forms and the hops between them, some of several atoms at once, within about 4.5 Å of the boundary. An optimiser of ours then relaxed on r²SCAN's forces the forms that might be lowest, and the forms and saddles of the lowest routes, aiming at 0.03 eV/Å, on 4 k-points and with a Gaussian smearing of 0.25 eV. Those runs had no spin. For some lesser hop it found only a path that stays under the route's top, and no saddle. Hops in which atoms pass from site to site in a ring round the cell were left out. Each relaxed hop was traced from end to end, in steps that move no atom by more than about 1 Å, so a short one may have no points but its ends and its top. No frequencies were calculated. Each energy is a single point on 26 k-points, with a search for lower electronic states, extrapolated from a smearing of 0.15 eV. There the program solves a few k-points and interpolates to the rest, and the search's trials take a coarser mesh. The other methods are such single points on r²SCAN's deciding structures, on 26 k-points, scaled to their own volume of Mo: PBEsol (300 eV, lengths × 0.9932) and RPBE (300 eV, lengths × 1.008). Lengths, charges and moments are r²SCAN's. A route is a chain of hops that carries B on without end, at least partly along the named direction, and its migration barrier is its highest point over that defect's lowest form. Each activation energy counts from the lowest state in its own cell, so where the boundary binds the mover it can have a higher one than the crystal and still carry more. An activation energy adds the cost of forming that defect from the lowest state of B in the same cell, with the host's atoms taken from or given to the perfect crystal. B was made to travel only as an interstitial.", "known_errors": "In random cases without a gap, a second search, twice as hard and on another potential, changed the easiest direction's value by 0.03 eV on average (2% of the mean value), and by over 0.1 eV in 4 of 32, and the other direction's by 0.02 eV on average (1% of the mean value), and by over 0.1 eV in 3 of 32. In tests, mostly of metals' grain boundaries, a new search in a cell of about twice the area changed the easiest direction's value by 0.15 eV on average (8% of the mean value), and by over 0.1 eV in 7 of 12, and the other direction's by 0.13 eV on average (6% of the mean value), and by over 0.1 eV in 3 of 11. One ordered boundary or interface at 0 K isn't a real one, which is more disordered and has many routes.", "lab_check": "This sort missed its lab check, of activation energies in metals. Differences between guests in one metal were off by 0.41 eV, or 148% of their measured size. Differences between metals' self-diffusion were off by 0.50 eV, or 54% of their measured size. Most guests' measurements are of the triple product, which includes segregation, and were compared with the route's top over the guest in the perfect crystal. The median of three of our higher-energy boundaries stood for a polycrystal. Each was taken in its easiest direction, though a real polycrystal needs the harder ones too.", "clean_boundary": {"method": "r²SCAN", "crystal": "bcc", "sigma": 7, "disorientation_deg": 38.21, "energy_J_m2": 1.988, "excess_volume_A": 0.24, "work_of_separation_J_m2": 4.53, "roomiest_hole_radius_A": 2.08, "roomiest_hole_radius_in_the_bulk_A": 1.76, "repeat_in_coincidence_cells": 1, "found_by": "A search of 2,444 trials on interatomic potentials, ranked by the learned PET-MAD, varied the grains' slide, the boundary's number of atoms and its repeat, at the crystal's composition. r²SCAN relaxed the lowest candidates, and this is the lowest of those that ended soundly, or the simplest that ties with it."}, "in_the_perfect_crystal": [{"defect": "B on a site", "searched": {"PET-MAD": {"starts": 5, "forms": 1}, "r²SCAN": {"forms": 1}}, "forms": [{"form": "A", "B": {"neighbours_A": {"Mo": [2.45, 2.46, 2.46, 2.47, 2.63]}, "next_atom_beyond_those_A": 3.0, "Voronoi_volume_A3": 14.9, "from_the_nearest_Mo_site_A": 0.48, "Bader_charge_e": -0.77}, "over_the_lowest_form_eV": {"r²SCAN": 0.0}}], "lowest_form_over_the_lowest_state_of_B_here_eV": {"r²SCAN": 0.35, "PBEsol": 0.19, "RPBE": 0.39}}, {"defect": "B as an interstitial", "searched": {"PET-MAD": {"starts": 18, "forms": 2, "paths": 10}, "r²SCAN": {"forms": 1, "paths": 1}}, "forms": [{"form": "A", "B": {"neighbours_A": {"Mo": [1.98, 1.98, 2.2, 2.2, 2.21, 2.21]}, "next_atom_beyond_those_A": 3.53, "Voronoi_volume_A3": 9.6, "Bader_charge_e": -1.09}, "over_the_lowest_form_eV": {"r²SCAN": 0.0}}], "lowest_form_over_the_lowest_state_of_B_here_eV": {"r²SCAN": 0.0, "PBEsol": 0.0, "RPBE": 0.0}, "main_hops": [{"hop": 1, "between_forms": ["A", "A"], "atoms_that_move_A": [["B", 1.58]], "B_at_the_top": {"neighbours_A": {"Mo": [2.04, 2.04, 2.04, 2.04]}, "next_atom_beyond_those_A": 2.77, "Voronoi_volume_A3": 10.5, "Bader_charge_e": -0.88}, "top_over_its_two_ends_eV": {"r²SCAN": [1.28, 1.28]}, "top_over_the_lowest_form_eV": {"r²SCAN": 1.28}}], "lowest_route_in_any_direction": {"hops_in_a_repeat": 2, "repeat_A": 3.15, "highest_hop": 1, "migration_barrier_eV": {"r²SCAN": 1.28, "PBEsol": 1.24, "RPBE": 1.2}}}], "at_the_boundary": [{"defect": "B on a site", "searched": {"PET-MAD": {"starts": 26, "forms": 11}, "r²SCAN": {"forms": 2}}, "forms": [{"form": "A", "B": {"height_A": 0.58, "neighbours_A": {"Mo": [2.34, 2.34, 2.4, 2.47, 2.47, 2.56, 2.65, 2.83]}, "next_atom_beyond_those_A": 3.11, "Voronoi_volume_A3": 13.2, "from_the_nearest_Mo_site_A": 0.59, "Bader_charge_e": -0.93}, "over_the_lowest_form_eV": {"r²SCAN": 0.0}}], "lowest_form_over_the_lowest_state_of_B_here_eV": {"r²SCAN": 1.13, "PBEsol": 1.04, "RPBE": 1.09}}, {"defect": "B as an interstitial", "searched": {"PET-MAD": {"starts": 131, "forms": 41, "paths": 342}, "r²SCAN": {"forms": 6, "paths": 5, "further_tops_looked_at": 7}}, "forms": [{"form": "A", "B": {"height_A": 0.6, "neighbours_A": {"Mo": [2.15, 2.24, 2.31, 2.36, 2.43, 2.44, 2.55, 2.72]}, "next_atom_beyond_those_A": 3.54, "Voronoi_volume_A3": 11.7, "Bader_charge_e": -1.05}, "over_the_lowest_form_eV": {"r²SCAN": 0.0}}, {"form": "B", "B": {"height_A": 1.84, "neighbours_A": {"Mo": [2.12, 2.17, 2.24, 2.24, 2.3, 2.32]}, "next_atom_beyond_those_A": 3.07, "Voronoi_volume_A3": 11.6, "Bader_charge_e": -1.01}, "host_atoms_well_off_their_sites": 1, "over_the_lowest_form_eV": {"r²SCAN": 1.06}}, {"form": "C", "B": {"height_A": 0.82, "neighbours_A": {"Mo": [2.1, 2.12, 2.16, 2.18, 2.34, 2.56, 2.62]}, "next_atom_beyond_those_A": 3.05, "Voronoi_volume_A3": 10.9, "Bader_charge_e": -1.03}, "host_atoms_well_off_their_sites": 1, "over_the_lowest_form_eV": {"r²SCAN": 1.09}}, {"form": "D", "B": {"height_A": 0.6, "neighbours_A": {"Mo": [2.09, 2.11, 2.12, 2.16, 2.18, 2.24]}, "next_atom_beyond_those_A": 3.12, "Voronoi_volume_A3": 10.1, "Bader_charge_e": -1.13}, "over_the_lowest_form_eV": {"r²SCAN": 1.13}}, {"form": "E", "B": {"height_A": 0.48, "neighbours_A": {"Mo": [2.3, 2.31, 2.31, 2.35, 2.39, 2.41, 2.42, 2.68]}, "next_atom_beyond_those_A": 3.38, "Voronoi_volume_A3": 11.8, "Bader_charge_e": -1.02}, "host_atoms_well_off_their_sites": 1, "over_the_lowest_form_eV": {"r²SCAN": 1.73}}, {"form": "F", "B": {"height_A": 1.64, "neighbours_A": {"Mo": [1.96, 1.98, 2.14, 2.17, 2.23, 2.26]}, "next_atom_beyond_those_A": 3.36, "Voronoi_volume_A3": 9.6, "Bader_charge_e": -1.03}, "over_the_lowest_form_eV": {"r²SCAN": 3.14}}], "lowest_form_over_the_lowest_state_of_B_here_eV": {"r²SCAN": 0.0, "PBEsol": 0.0, "RPBE": 0.0}, "main_hops": [{"hop": 1, "between_forms": ["A", "A"], "atoms_that_move_A": [["B", 2.73]], "B_at_the_top": {"height_A": 0.7, "neighbours_A": {"Mo": [2.12, 2.15]}, "next_atom_beyond_those_A": 2.38, "Voronoi_volume_A3": 12.9, "Bader_charge_e": -0.87}, "top_over_its_two_ends_eV": {"r²SCAN": [0.78, 0.78]}, "top_over_the_lowest_form_eV": {"r²SCAN": 0.78}}, {"hop": 2, "between_forms": ["C", "D"], "atoms_that_move_A": [["Mo", 1.03]], "Mo_at_the_top": {"height_A": 0.48, "neighbours_A": {"B": [2.18]}, "next_atom_beyond_those_A": 2.64, "Voronoi_volume_A3": 17.4, "Bader_charge_e": 0.25}, "top_over_its_two_ends_eV": {"r²SCAN": [0.14, 0.1]}, "top_over_the_lowest_form_eV": {"r²SCAN": 1.23}}, {"hop": 3, "between_forms": ["B", "C"], "atoms_that_move_A": [["B", 2.37]], "B_at_the_top": {"height_A": 1.63, "neighbours_A": {"Mo": [2.07, 2.18, 2.21, 2.28, 2.31]}, "next_atom_beyond_those_A": 2.99, "Voronoi_volume_A3": 12.3, "Bader_charge_e": -0.87}, "top_over_its_two_ends_eV": {"r²SCAN": [0.44, 0.41]}, "top_over_the_lowest_form_eV": {"r²SCAN": 1.51}}, {"hop": 4, "between_forms": ["F", "B"], "atoms_that_move_A": [["B", 1.63], ["Mo", 1.03]], "B_at_the_top": {"height_A": 1.61, "neighbours_A": {"Mo": [2.0, 2.0, 2.14, 2.18, 2.19, 2.54]}, "next_atom_beyond_those_A": 3.15, "Voronoi_volume_A3": 10.3, "Bader_charge_e": -0.97}, "top_over_its_two_ends_eV": {"r²SCAN": [0.06, 2.14]}, "top_over_the_lowest_form_eV": {"r²SCAN": 3.2}}, {"hop": 5, "between_forms": ["F", "E"], "atoms_that_move_A": [["B", 2.21], ["Mo", 1.32]], "B_at_the_top": {"height_A": 1.52, "neighbours_A": {"Mo": [2.0, 2.05, 2.13, 2.17, 2.19, 2.4]}, "next_atom_beyond_those_A": 3.37, "Voronoi_volume_A3": 10.2, "Bader_charge_e": -1.01}, "top_over_its_two_ends_eV": {"r²SCAN": [0.36, 1.77]}, "top_over_the_lowest_form_eV": {"r²SCAN": 3.5}}], "lowest_route_along_[-111]": {"hops_in_a_repeat": 1, "repeat_A": {"[-111]": 2.73, "[1-45]": 0.0}, "highest_hop": 1, "migration_barrier_eV": {"r²SCAN": 0.78, "PBEsol": 0.78, "RPBE": 0.74}}, "lowest_route_along_[1-45]": {"hops_in_a_repeat": 5, "repeat_A": {"[-111]": 0.91, "[1-45]": 6.81}, "highest_hop": 5, "migration_barrier_eV": {"r²SCAN": 3.5, "PBEsol": 3.48, "RPBE": 3.21}}}], "result": {"in the perfect crystal": {"carried_in_r²SCAN_by": "B as an interstitial", "activation_energy_eV": {"r²SCAN": 1.28, "PBEsol": 1.24, "RPBE": 1.2}}, "along [-111]": {"carried_in_r²SCAN_by": "B as an interstitial", "activation_energy_eV": {"r²SCAN": 0.78, "PBEsol": 0.78, "RPBE": 0.74}}, "along [1-45]": {"carried_in_r²SCAN_by": "B as an interstitial", "activation_energy_eV": {"r²SCAN": 3.5, "PBEsol": 3.48, "RPBE": 3.21}}, "segregation_energy_eV_negative_if_bound": {"r²SCAN": -2.86, "PBEsol": -2.86, "RPBE": -2.6}, "easiest_top_over_the_lowest_state_in_the_perfect_crystal_eV": {"r²SCAN": -2.09, "PBEsol": -2.08, "RPBE": -1.87}, "easiest_direction_less_the_perfect_crystal_eV": {"r²SCAN": -0.51, "PBEsol": -0.46, "RPBE": -0.46}, "agreement": "The methods agree on the sign. In r²SCAN, PBEsol and RPBE the activation energy is lower along the boundary. They span 0.05 eV, or 10% of the largest.", "with_the_segregation_energy_counted": {"about": "That difference plus the segregation energy is the change in the activation energy of the flux of B, while it's dilute and in equilibrium with the perfect crystal. A strongly bound one soon fills its sites, and then gains less.", "easiest_direction_less_the_perfect_crystal_eV": {"r²SCAN": -3.37, "PBEsol": -3.31, "RPBE": -3.07}, "agreement": "The methods agree on the sign. In r²SCAN, PBEsol and RPBE that flux has a lower activation energy along the boundary. They span 0.30 eV, or 9% of the largest."}, "log10_rates": {"about": "The common logarithm of (kT/h) exp(−E/kT), per second, with that activation energy as E. The prefactor is assumed, and entropies and correlation are left out, so it may be off by a few powers of ten.", "at_100_C": {"easiest direction": {"r²SCAN": 2.4, "PBEsol": 2.4, "RPBE": 2.9, "spread": 0.5}, "perfect crystal": {"r²SCAN": -4.4, "PBEsol": -3.9, "RPBE": -3.3, "spread": 1.1}}, "at_400_C": {"easiest direction": {"r²SCAN": 7.3, "PBEsol": 7.3, "RPBE": 7.6, "spread": 0.3}, "perfect crystal": {"r²SCAN": 3.6, "PBEsol": 3.9, "RPBE": 4.2, "spread": 0.6}}}}, "structures": {"of": "B as an interstitial, at the boundary, relaxed in r²SCAN", "cell_A": [[7.2764, 6.8065, 0.0], [-6.3669, 6.8065, 0.0], [0.0, 0.0, 25.7458]], "boundary_at_z_A": 12.87, "symbols": "Mo Mo Mo Mo Mo Mo Mo Mo Mo Mo Mo Mo Mo Mo Mo Mo Mo Mo Mo Mo Mo Mo Mo Mo Mo Mo Mo Mo Mo Mo Mo Mo Mo Mo Mo Mo Mo Mo Mo Mo Mo Mo Mo Mo Mo Mo Mo Mo Mo Mo Mo Mo Mo Mo Mo Mo Mo Mo Mo Mo Mo Mo Mo Mo Mo Mo Mo Mo Mo Mo Mo Mo Mo Mo Mo Mo Mo Mo Mo Mo Mo Mo Mo Mo Mo Mo Mo Mo Mo Mo Mo Mo Mo Mo Mo Mo Mo Mo Mo Mo Mo Mo Mo Mo Mo Mo Mo Mo Mo Mo Mo Mo Mo Mo Mo Mo Mo Mo Mo Mo Mo Mo Mo Mo Mo Mo Mo Mo Mo Mo Mo Mo Mo Mo Mo Mo Mo Mo Mo Mo Mo Mo Mo Mo Mo Mo Mo Mo Mo Mo B", "lowest_form_A": [[-1.8, 7.96, 0.54], [-2.78, 10.48, 0.94], [-3.6, 8.12, 23.96], [-3.68, 12.5, 25.0], [1.83, 1.16, 0.54], [0.86, 3.67, 0.94], [0.04, 1.31, 23.96], [-0.04, 5.7, 25.0], [0.92, 7.96, 0.54], [-0.05, 10.48, 0.94], [-0.87, 8.12, 23.96], [-0.95, 12.5, 25.0], [3.65, 7.96, 0.54], [2.68, 10.48, 0.94], [1.86, 8.12, 23.96], [1.78, 12.5, 25.0], [6.38, 7.96, 0.54], [5.41, 10.48, 0.94], [4.58, 8.12, 23.96], [4.51, 12.5, 25.0], [-3.64, 12.82, 2.04], [-3.65, 8.52, 2.89], [-1.81, 10.91, 3.63], [-2.74, 13.36, 4.53], [-2.73, 9.0, 5.36], [-3.62, 11.43, 6.18], [-3.63, 7.07, 7.03], [-1.81, 9.51, 7.91], [-2.7, 11.92, 8.68], [-2.7, 7.6, 9.54], [-3.58, 9.96, 10.54], [-1.83, 12.4, 11.07], [-1.74, 7.93, 12.15], [-3.68, 12.38, 13.38], [-2.72, 9.89, 13.87], [-1.85, 7.52, 14.9], [-1.84, 11.86, 15.77], [-3.66, 9.47, 16.51], [-2.74, 7.04, 17.42], [-2.74, 11.41, 18.26], [-1.84, 9.0, 19.07], [-1.83, 13.37, 19.93], [-3.64, 10.95, 20.8], [-2.73, 8.54, 21.58], [-2.74, 12.89, 22.44], [-1.83, 10.52, 23.42], [-0.0, 6.02, 2.04], [-0.01, 1.72, 2.89], [1.83, 4.11, 3.63], [0.9, 6.55, 4.53], [0.91, 2.2, 5.36], [0.01, 4.62, 6.18], [0.01, 0.26, 7.04], [1.85, 2.69, 7.88], [0.94, 5.12, 8.65], [0.94, 0.77, 9.54], [0.12, 3.16, 10.4], [1.82, 5.6, 11.04], [1.89, 1.13, 12.12], [-0.03, 5.52, 13.4], [0.91, 3.06, 13.86], [1.81, 0.72, 14.91], [1.8, 5.05, 15.77], [-0.02, 2.66, 16.55], [0.9, 0.24, 17.42], [0.9, 4.6, 18.26], [1.81, 2.19, 19.08], [1.81, 6.56, 19.93], [-0.0, 4.14, 20.8], [0.91, 1.74, 21.58], [0.9, 6.08, 22.44], [1.81, 3.72, 23.42], [-0.91, 12.82, 2.04], [-0.92, 8.52, 2.89], [0.92, 10.91, 3.63], [-0.01, 13.36, 4.53], [-0.0, 9.0, 5.37], [-0.9, 11.43, 6.18], [-0.9, 7.07, 7.03], [0.92, 9.5, 7.92], [0.02, 11.91, 8.69], [0.03, 7.61, 9.54], [-0.87, 9.96, 10.56], [0.88, 12.4, 11.06], [0.97, 7.93, 12.14], [-0.93, 12.4, 13.39], [-0.0, 9.9, 13.87], [0.87, 7.54, 14.91], [0.9, 11.87, 15.77], [-0.94, 9.48, 16.52], [-0.01, 7.04, 17.42], [-0.01, 11.42, 18.26], [0.89, 9.0, 19.08], [0.9, 13.37, 19.93], [-0.91, 10.95, 20.8], [-0.01, 8.54, 21.58], [-0.01, 12.89, 22.44], [0.9, 10.52, 23.41], [1.81, 12.82, 2.04], [1.81, 8.52, 2.89], [3.64, 10.91, 3.63], [2.72, 13.36, 4.53], [2.72, 9.0, 5.37], [1.82, 11.43, 6.18], [1.83, 7.07, 7.04], [3.64, 9.51, 7.92], [2.74, 11.91, 8.68], [2.76, 7.61, 9.57], [1.86, 9.96, 10.58], [3.6, 12.42, 11.03], [3.69, 7.93, 12.18], [1.81, 12.39, 13.37], [2.69, 9.88, 13.91], [3.59, 7.52, 14.95], [3.61, 11.88, 15.79], [1.78, 9.47, 16.53], [2.71, 7.03, 17.42], [2.71, 11.42, 18.26], [3.62, 9.0, 19.08], [3.63, 13.37, 19.93], [1.81, 10.95, 20.81], [2.72, 8.54, 21.58], [2.72, 12.89, 22.44], [3.63, 10.52, 23.42], [4.54, 12.82, 2.04], [4.54, 8.52, 2.89], [6.37, 10.91, 3.63], [5.45, 13.36, 4.53], [5.45, 9.0, 5.36], [4.55, 11.42, 6.18], [4.55, 7.07, 7.05], [6.37, 9.5, 7.9], [5.47, 11.92, 8.66], [5.48, 7.61, 9.57], [4.6, 9.99, 10.61], [6.36, 12.42, 11.01], [6.45, 8.05, 12.14], [4.56, 12.29, 13.34], [5.36, 9.86, 14.11], [6.33, 7.53, 14.93], [6.35, 11.87, 15.8], [4.5, 9.46, 16.59], [5.45, 7.04, 17.43], [5.45, 11.42, 18.27], [6.36, 9.0, 19.09], [6.36, 13.37, 19.93], [4.54, 10.95, 20.8], [5.45, 8.54, 21.58], [5.45, 12.89, 22.44], [6.36, 10.52, 23.42], [-0.99, 3.68, 12.28]], "top_of_the_easiest_route_A": [[-1.8, 7.96, 0.54], [-2.78, 10.48, 0.94], [-3.6, 8.12, 23.96], [-3.68, 12.5, 25.0], [1.83, 1.16, 0.54], [0.86, 3.67, 0.94], [0.04, 1.31, 23.96], [-0.04, 5.7, 25.0], [0.92, 7.96, 0.54], [-0.05, 10.48, 0.94], [-0.87, 8.12, 23.96], [-0.95, 12.5, 25.0], [3.65, 7.96, 0.54], [2.68, 10.48, 0.94], [1.86, 8.12, 23.96], [1.78, 12.5, 25.0], [6.38, 7.96, 0.54], [5.41, 10.48, 0.94], [4.58, 8.12, 23.96], [4.51, 12.5, 25.0], [-3.66, 12.81, 2.04], [-3.66, 8.5, 2.88], [-1.83, 10.89, 3.62], [-2.77, 13.33, 4.52], [-2.76, 8.96, 5.35], [-3.66, 11.38, 6.16], [-3.67, 7.03, 7.03], [-1.85, 9.45, 7.9], [-2.75, 11.87, 8.68], [-2.75, 7.53, 9.56], [-3.64, 9.93, 10.48], [-1.86, 12.36, 11.08], [-1.81, 7.93, 12.13], [-3.65, 12.4, 13.39], [-2.66, 9.93, 13.88], [-1.79, 7.61, 14.94], [-1.8, 11.91, 15.78], [-3.59, 9.51, 16.6], [-2.7, 7.09, 17.44], [-2.7, 11.46, 18.27], [-1.79, 9.04, 19.1], [-1.8, 13.4, 19.94], [-3.62, 10.98, 20.81], [-2.72, 8.57, 21.59], [-2.73, 12.9, 22.45], [-1.82, 10.53, 23.42], [-0.02, 6.01, 2.04], [-0.03, 1.7, 2.88], [1.8, 4.08, 3.62], [0.87, 6.52, 4.52], [0.88, 2.16, 5.34], [-0.03, 4.58, 6.16], [-0.03, 0.21, 7.02], [1.81, 2.64, 7.85], [0.89, 5.07, 8.63], [0.89, 0.71, 9.52], [-0.06, 3.08, 10.21], [1.76, 5.52, 11.04], [1.8, 1.24, 12.11], [-0.01, 5.62, 13.42], [0.95, 3.12, 14.2], [1.85, 0.77, 14.96], [1.85, 5.13, 15.81], [-0.0, 2.71, 16.6], [0.94, 0.28, 17.44], [0.94, 4.66, 18.28], [1.84, 2.23, 19.1], [1.84, 6.6, 19.94], [0.02, 4.17, 20.81], [0.92, 1.76, 21.59], [0.91, 6.1, 22.45], [1.82, 3.72, 23.42], [-0.93, 12.81, 2.04], [-0.93, 8.5, 2.89], [0.89, 10.89, 3.63], [-0.04, 13.32, 4.52], [-0.04, 8.97, 5.36], [-0.94, 11.38, 6.18], [-0.94, 7.03, 7.03], [0.87, 9.46, 7.92], [-0.02, 11.86, 8.69], [-0.03, 7.52, 9.56], [-0.92, 9.91, 10.54], [0.86, 12.36, 11.08], [0.92, 7.91, 12.14], [-0.92, 12.46, 13.4], [0.05, 9.95, 13.83], [0.93, 7.6, 14.92], [0.93, 11.92, 15.77], [-0.89, 9.53, 16.53], [0.03, 7.1, 17.43], [0.02, 11.46, 18.26], [0.93, 9.04, 19.08], [0.92, 13.4, 19.94], [-0.89, 10.98, 20.81], [0.01, 8.57, 21.59], [0.0, 12.9, 22.44], [0.91, 10.53, 23.42], [1.8, 12.81, 2.03], [1.79, 8.5, 2.89], [3.62, 10.89, 3.62], [2.69, 13.33, 4.52], [2.69, 8.96, 5.36], [1.79, 11.38, 6.18], [1.79, 7.03, 7.03], [3.59, 9.46, 7.9], [2.7, 11.86, 8.69], [2.69, 7.53, 9.55], [1.8, 9.91, 10.54], [3.59, 12.33, 11.08], [3.66, 7.93, 12.12], [1.8, 12.5, 13.4], [2.77, 9.96, 13.82], [3.64, 7.59, 14.91], [3.66, 11.92, 15.78], [1.83, 9.53, 16.52], [2.76, 7.1, 17.42], [2.75, 11.46, 18.26], [3.65, 9.04, 19.07], [3.66, 13.4, 19.94], [1.84, 10.98, 20.8], [2.74, 8.57, 21.58], [2.73, 12.9, 22.45], [3.63, 10.53, 23.42], [4.53, 12.81, 2.04], [4.52, 8.5, 2.89], [6.35, 10.89, 3.62], [5.42, 13.33, 4.52], [5.42, 8.96, 5.35], [4.51, 11.39, 6.17], [4.51, 7.01, 7.03], [6.31, 9.44, 7.82], [5.42, 11.88, 8.65], [5.42, 7.52, 9.52], [4.5, 9.9, 10.49], [6.33, 12.27, 11.08], [6.42, 8.04, 12.16], [4.53, 12.5, 13.41], [5.48, 9.95, 13.88], [6.37, 7.59, 14.96], [6.37, 11.93, 15.82], [4.55, 9.53, 16.52], [5.48, 7.09, 17.42], [5.48, 11.46, 18.27], [6.37, 9.04, 19.09], [6.38, 13.4, 19.94], [4.56, 10.98, 20.81], [5.46, 8.57, 21.58], [5.46, 12.9, 22.45], [6.36, 10.53, 23.42], [0.5, 3.66, 12.18]]}, "run_times": ["search for forms and paths on the learned potential PET-MAD, 11 runs (128 to 151 atoms): 2 to 1,952 s each on 8 vCPUs (AMD EPYC, Intel Xeon).", "search for forms and paths on the learned potential PET-MAD (151 atoms): 2,550 s on 16 vCPUs (Intel Xeon).", "force constants on the learned potential PET-MAD, from which DFT's optimiser starts, 6 runs (150 to 151 atoms): 40 to 208 s each on 8 vCPUs (AMD EPYC).", "r²SCAN relaxations of forms, paths and saddles in the DFT code, 7 runs (150 to 151 atoms): 14 to 156 s each on one H100.", "r²SCAN single point, with a search for lower electronic states, in the DFT code, 15 runs (128 to 151 atoms): 31 to 51 s each on one H100.", "PBEsol stresses of the perfect crystal, for its lattice, in the DFT code (1 atoms): 5 s on 16 vCPUs (AMD EPYC).", "PBEsol single point, with a search for lower electronic states, in the DFT code, 7 runs (128 to 151 atoms): 20 to 34 s each on one H100.", "RPBE stresses of the perfect crystal, for its lattice, in the DFT code (1 atoms): 4 s on 16 vCPUs (AMD EPYC).", "RPBE single point, with a search for lower electronic states, in the DFT code, 7 runs (128 to 151 atoms): 15 to 29 s each on one H100.", "r²SCAN single point, with a search for lower electronic states, in the DFT code, 2 runs (128 to 150 atoms): 265 to 811 s each on 16 vCPUs (AMD EPYC).", "PBEsol single point, with a search for lower electronic states, in the DFT code, 2 runs (128 to 150 atoms): 143 to 310 s each on 16 vCPUs (AMD EPYC).", "RPBE single point, with a search for lower electronic states, in the DFT code, 2 runs (128 to 150 atoms): 108 to 314 s each on 16 vCPUs (AMD EPYC).", "r²SCAN relaxations of forms, paths and saddles in the DFT code, 3 runs (128 to 129 atoms): 441 to 855 s each on 8 vCPUs (AMD EPYC, Intel Xeon)."]}